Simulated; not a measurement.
{"formula": "Y3CuIn5", "space_group": "P-62m", "property": "Bader charges", "method": {"name": "r²SCAN, with Bader's analysis of the density", "program": "our DFT code", "known_error": "In our tests on over 100 crystals, our DFT code's and VASP's mean charges of an element differed by 0.01 e in the median, and by about 0.3 e at most, in perchlorates, where our DFT code's match a calculation with all the electrons."}, "notes": ["Sites are numbered by element in the order of the structure's list, and are given only where an element's atoms differ by 0.05 e or more.", "A Bader charge is not an oxidation state: in a salt it's usually smaller, and in an alloy it also counts how the atoms share the space.", "Our own script averages the atoms' charges, and gives any maximum of the density on a bond between two like atoms of a non-metal or metalloid to those atoms.", "Electrons between the atoms, as in an electride, count as an atom's unless the density has a maximum there."], "values": {"mean_charges_e": {"Y": 1.56, "Cu": -0.79, "In": -0.78}, "charges_of_unlike_sites_e": {"In1": -1.28, "In2": -0.45}, "mean_basin_volumes_Å3": {"Y": 17.8, "Cu": 19.4, "In": 28.5}}, "structure": {"cell": {"a": 7.518, "c": 4.398}, "sites": [["Y", "3f", 0.3947, 0, 0], ["Cu", "1a", 0, 0, 0], ["In", "2d", "1/3", "2/3", 0.5], ["In", "3g", 0.7615, 0, 0.5]], "relaxed_in": "r²SCAN", "starting_structure": "a guess, made by putting other elements into another crystal's structure, and relaxing or resizing it with learned potentials"}, "ground_state": {"method": "r²SCAN", "program": "our DFT code", "energy_above_hull_meV_per_atom": 5, "magnetic_order": "none"}, "run_times": {"this_property": ["Our DFT code, r²SCAN single point with Bader charges (9 atoms, 539 k-points): 24 s on 4 vCPUs (AMD EPYC)."]}}